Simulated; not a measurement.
{"material": "P6₃/mmc Nb₄AlC₃(0001) on P2₁/c Ag₂SiS₃(001)", "family": "metals on semiconductors and insulators", "design": {"substrate": "Ag2SiS3", "film": "Nb4AlC3", "fit": 1}, "method": "One abrupt interface between two stoichiometric slabs in vacuum, at 0 K, with the film strained to the substrate. Indices are on the axes of each space group's standard setting. Each crystal was relaxed beforehand in r²SCAN+rVV10 in VASP. The learned potential PET-MAD ranked its faces and endings, and with D3 chose the arrangement, and but for magnetic metals and some other magnets set the film's thinning and inner displacements and each slab's far face, which DFT holds as they are. r²SCAN+rVV10 in our DFT code (PAW, 480 eV, dipole correction) relaxed up to 6 Å on each side of the interface, and the same atoms of each slab alone, for up to three pairs of endings. The values are those of the pair with the highest work of separation less the cost of its two cuts, which is the potential's less what the bare slabs gain in DFT. Band edges are those of the unstrained bulk crystals in HSE06, plus any spin–orbit shift from r²SCAN in VASP, lined up by the atoms' potentials in each slab's middle, and followed to the interface along any field there.", "check_against_measurements": {"summary": "The barriers were compared with published measurements on 249 pairs, whatever face was measured and with a pair's two barriers related by its measured gap, and were 0.45 eV off for electrons and 0.53 for holes (root mean square), with the largest misses on wide gaps. Their differences between two substrates under one metal beat predicting none, though for electrons only narrowly without the gaps of over 5 eV, but those between two metals on one substrate didn't: they were 0.44 eV off against 0.38, though 70% of those measured at 0.2 eV or more had the right sign. The works were compared with those of 62 pairs, mostly from liquid drops on ceramics or glass and then raised by 28% (the median by which the solid metals' calculated surface energies exceed their liquids' measured surface tensions), and were 0.76 J/m² too high on average, most of all on nitrides, SiC and diamond, and their differences were worse than predicting none (1.04 against 0.54 J/m²). The dipole is unchecked. Where two metals' barriers were calculated to differ by 0.65 eV or more, the measured difference was typically a third of that, so a ranking of metals is the calculation's, and may not hold in real contacts. The 25 electron barriers that were calculated at 0.6 eV or less, with 1.5 eV or more for holes, were 0.5 eV too low on average. About a fifth of the library was added after this comparison: most of its magnets, ordered alloys and semimetals, every crystal of over 24 atoms, and those with Pr, Nd or a noble gas. Eleven electron barriers with those metals, seven of them Cr's, were then 0.77 eV off, or 0.43 without Cr on BN, which was 2.2 eV too low. Three more were stopped unfinished.", "properties": {"electron barrier": {"bar": "missed, with an error in a change of substrate of 0.63 eV, against a bar of 0.40 and 1.31 for predicting no change", "least_change_taken_as_resolved": "0.65 eV"}, "hole barrier": {"bar": "missed, with an error in a change of substrate of 0.80 eV, against a bar of 0.40 and 1.71 for predicting no change", "least_change_taken_as_resolved": "0.8 eV"}}, "failed": {"a barrier's change between two metals on one substrate": "an error of 0.44 eV, against a bar of 0.40 and 0.38 for predicting no change", "work of separation": "an error in a change of 1.04 J/m², against a bar of 0.45 and 0.54 for predicting no change"}}, "known_limit": "Against measurements of liquid metals on crystals with a gap, this method's works of separation did worse than predicting no change. They are those of ideal, clean faces, and can be many times the measured ones, above all on diamond, SiC and nitrides.", "warnings": ["Nothing tests how far the two crystals would react in time, or whether this interface could be grown. Other faces, endings or oxygen contents can give very different values."], "caution": "Some of these results are doubtful; see the notes after them.", "substrate": {"formula": "Ag2SiS3", "space_group": "P2_1/c", "lattice_lengths_A": [6.587, 6.612, 13.043], "face": "(001)", "cells_in_the_ending": 1, "outer_planes_before_relaxing": "Ag, S₂ at 1.2 Å, Ag at 1.7 Å, Si₂S at 2.8 Å (the cut goes through a plane of Ag₂, and leaves it partly filled, with Ag)", "on_the_relaxed_bare_face": "each element's outermost atom lies at a depth of 0.0 Å for Ag, 0.1 Å for S and 2.0 Å for Si", "hse06_gap_eV": 2.51, "r2scan_rvv10_gap_without_spin_orbit_coupling_eV": 1.82, "spin_orbit_coupling_included": true, "bare_ionisation_energy_eV": 6.12, "bare_electron_affinity_eV": 3.62}, "film": {"formula": "Nb4AlC3", "space_group": "P6_3/mmc", "lattice_lengths_A": [3.135, 3.135, 24.262], "face": "(0001)", "cells_in_the_ending": 1, "outer_planes_before_relaxing": "Nb, C at 1.2 Å, Nb at 2.5 Å", "on_the_relaxed_bare_face": "each element's outermost atom lies at a depth of 0.0 Å for Nb, 1.1 Å for C and 9.7 Å for Al", "note": "The lattice lengths are the unstrained crystal's, and the bare levels the strained film's.", "bare_work_function_eV": 4.57}, "fit": "15 cells of Nb₄AlC₃(0001) on 3 of Ag₂SiS₃(001), with [11-20] along [110], in 130.7 Å² and 264 atoms; the film is strained by +3.1% and −0.8% in the plane and −0.8% along its normal", "values": {"electron_barrier_eV": 0.74, "hole_barrier_eV": 1.76, "work_of_separation_J_per_m2": 2.35, "shortest_distance_across_A": 2.47, "interface_dipole_eV": 0.21}, "standard_errors": {"interface_dipole_eV": 0.01}, "definitions": {"electron_barrier_eV": "The substrate's conduction edge less the Fermi level.", "hole_barrier_eV": "The Fermi level less the substrate's valence edge.", "work_of_separation_J_per_m2": "The energy to part the interface into two relaxed slabs, with the film still strained.", "shortest_distance_across_A": "The shortest distance between an atom of the substrate and one of the film.", "interface_dipole_eV": "How far joining raises the film's levels against the substrate's, from where a common vacuum level puts them.", "standard_errors": "Rough allowances for tied endings, a field in a slab, charge in r²SCAN's bands or a semimetal's gap on the k-mesh. They aren't statistical, and leave out the method's own error."}, "search": ["the learned potential PET-MAD, with D3's dispersion, relaxed 64 placings of 4 pairs of endings, and has a work of separation of 2.54 J/m² for this one", "Ag₂SiS₃ ends, before relaxing and in one cell of its face, in Ag, S₂ at 1.2 Å, Ag at 1.7 Å, Si₂S at 2.8 Å (the cut goes through a plane of Ag₂, and leaves it partly filled, with Ag)", "Nb₄AlC₃ ends, before relaxing and in one cell of its face, in Nb, C at 1.2 Å, Nb at 2.5 Å"], "other_endings": ["in the same DFT with Ag₂SiS₃ ending in Ag, S₂ at 1.1 Å, Ag at 1.6 Å, Si₂S at 2.8 Å (the cut goes through a plane of Ag₂, and leaves it partly filled, with Ag), which ranks 0.00 J/m² behind: electron barrier 0.74 eV, hole barrier 1.76 eV, dipole +0.20 eV and work of separation 2.35 J/m², with a bare ionisation energy of 6.14 eV for Ag₂SiS₃ and Nb–S nearest across (its joined cell's furthest atom, of Ag, moved 2.57 Å; less sure, for a rearranged joined cell and the start of a reaction or of mixing)", "in the same DFT with Ag₂SiS₃ ending in Ag, S₂ at 1.1 Å, Ag at 1.6 Å, Si₂S at 2.8 Å (the cut goes through a plane of Ag₂, and leaves it partly filled, with Ag) and Nb₄AlC₃ ending in Al, Nb at 2.3 Å, which ranks 1.02 J/m² behind: electron barrier 0.36 eV, hole barrier 2.15 eV, dipole +0.28 eV and work of separation 1.40 J/m², with a bare ionisation energy of 6.14 eV for Ag₂SiS₃, a bare work function of 4.28 eV for Nb₄AlC₃ and Al–S nearest across (its joined cell's furthest atom, of Ag, moved 2.52 Å; less sure, for a rearranged joined cell)", "another pair of endings ties with the first, in this ranking or in the potential's alone, so its values could have come first"], "bonding": "shortest distance across 2.47 Å (Nb–S, the film's atom first); contacts within 1.17 times their covalent radii and 0.7 Å of both atoms' shortest: Nb–S 13.8 per nm² at 2.47–2.61 Å, Nb–Ag 13.8 per nm² at 2.82–3.01 Å", "structure": {"cell_A": [[6.587, 6.612, 0.0], [-13.175, 6.612, 0.0], [0.0, 0.0, 48.0]], "symbols": "Ag S S Ag S Si Si S Ag S S Ag Ag S S Ag S Si Si S Ag S S Ag Ag S S Ag S Si Si S Ag S S Ag Ag S S Ag S Si Si S Ag S S Ag Ag S S Ag S Si Si S Ag S S Ag Ag S S Ag S Si Si S Ag S S Ag Ag S S Ag S Si Si S Ag S S Ag Ag S S Ag S Si Si S Ag S S Ag Ag S S Ag S Si Si S Ag S S Ag Ag S S Ag S Si Si S Ag S S Ag Ag S S Ag S Si Si S Ag S S Ag Ag S S Ag S Si Si S Ag S S Ag Al Nb C Nb C Nb C Nb Al Nb C Nb C Nb C Nb Al Nb C Nb C Nb C Nb Al Nb C Nb C Nb C Nb Al Nb C Nb C Nb C Nb Al Nb C Nb C Nb C Nb Al Nb C Nb C Nb C Nb Al Nb C Nb C Nb C Nb Al Nb C Nb C Nb C Nb Al Nb C Nb C Nb C Nb Al Nb C Nb C Nb C Nb Al Nb C Nb C Nb C Nb Al Nb C Nb C Nb C Nb Al Nb C Nb C Nb C Nb Al Nb C Nb C Nb C Nb", "substrate_atoms": 144, "positions_from_the_learned_potential_A": [[-12.12, 6.54, 7.46], [-0.57, 8.28, 7.54], [-4.02, 11.28, 7.68], [-6.26, 10.43, 8.47], [-3.5, 7.78, 9.24], [-1.34, 7.65, 9.38], [-9.97, 5.61, 9.45], [-7.83, 5.49, 9.69], [-4.86, 9.19, 10.83], [-0.69, 8.62, 11.13], [-4.34, 11.6, 11.22], [-2.39, 10.14, 12.32], [-5.78, 6.83, 12.35], [-3.85, 8.29, 13.44], [-7.5, 5.32, 13.5], [-9.9, 5.88, 13.98], [-0.4, 8.79, 14.94], [-4.83, 8.89, 15.2], [-6.88, 4.33, 15.23], [-4.72, 11.05, 15.49], [-1.81, 7.34, 16.45], [-4.22, 7.91, 16.93], [-7.86, 4.94, 16.99], [-12.52, 6.39, 18.08], [-2.73, 9.69, 18.11], [-0.8, 8.24, 19.21], [-4.45, 11.21, 19.26], [-6.86, 4.04, 19.74], [-3.94, 7.74, 20.7], [-1.78, 7.64, 20.96], [-10.42, 5.59, 21.0], [-8.26, 5.48, 21.26], [-5.34, 9.19, 22.22], [-1.17, 8.62, 22.7], [-4.81, 11.59, 22.75], [-2.88, 10.14, 23.85], [-6.27, 6.83, 23.88], [-4.31, 8.32, 24.78], [-7.98, 5.31, 25.18], [-9.59, 6.71, 26.32], [-0.79, 8.8, 26.56], [-4.8, 9.13, 26.67], [-7.17, 4.31, 26.8], [-5.07, 11.37, 26.31], [-3.23, 9.03, 28.57], [-5.15, 6.84, 29.06], [-7.56, 4.63, 28.96], [-10.65, 5.38, 28.56], [1.05, 6.54, 7.46], [-7.16, 8.28, 7.54], [2.57, 4.67, 7.68], [0.33, 3.82, 8.47], [-10.09, 7.78, 9.24], [-7.93, 7.65, 9.38], [3.2, 5.61, 9.45], [5.35, 5.49, 9.69], [1.73, 2.57, 10.83], [-7.28, 8.62, 11.13], [2.25, 4.99, 11.22], [-8.98, 10.14, 12.32], [-12.37, 6.83, 12.35], [-10.44, 8.29, 13.44], [-7.5, 11.93, 13.5], [3.27, 5.88, 13.98], [-6.99, 8.79, 14.94], [1.76, 2.28, 15.2], [-6.88, 10.94, 15.23], [1.87, 4.44, 15.49], [-8.39, 7.34, 16.45], [-10.8, 7.91, 16.93], [-7.86, 11.55, 16.99], [0.66, 6.39, 18.08], [-9.32, 9.69, 18.11], [-7.39, 8.24, 19.21], [2.14, 4.6, 19.26], [-6.86, 10.65, 19.74], [-10.53, 7.74, 20.7], [-8.37, 7.64, 20.96], [2.76, 5.59, 21.0], [4.92, 5.48, 21.26], [1.24, 2.57, 22.22], [-7.75, 8.62, 22.7], [1.77, 4.98, 22.75], [-9.47, 10.14, 23.85], [-12.86, 6.83, 23.88], [-10.89, 8.4, 25.21], [5.02, 5.33, 25.31], [2.58, 5.73, 25.47], [-7.07, 8.81, 26.6], [1.12, 2.44, 26.81], [-7.11, 10.94, 26.78], [1.0, 4.56, 26.94], [-8.35, 7.83, 28.54], [1.6, 2.0, 28.94], [-7.44, 11.27, 28.98], [2.64, 5.54, 28.58], [-5.54, 6.54, 7.46], [-0.57, 1.67, 7.54], [-4.02, 4.67, 7.68], [-6.26, 3.82, 8.47], [3.08, 7.78, 9.24], [-1.34, 1.03, 9.38], [-3.39, 5.61, 9.45], [-1.24, 5.49, 9.69], [-4.86, 2.57, 10.83], [-0.69, 2.0, 11.13], [-4.34, 4.99, 11.22], [-2.39, 3.53, 12.32], [0.81, 6.83, 12.35], [2.74, 8.29, 13.44], [-0.91, 5.32, 13.5], [-3.32, 5.88, 13.98], [-0.4, 2.18, 14.94], [1.76, 8.89, 15.2], [-0.29, 4.33, 15.23], [-4.72, 4.44, 15.49], [4.78, 7.34, 16.45], [2.37, 7.91, 16.93], [-1.28, 4.94, 16.99], [-5.93, 6.39, 18.08], [-2.73, 3.08, 18.11], [-0.8, 1.63, 19.21], [-4.45, 4.6, 19.26], [-0.27, 4.04, 19.74], [2.65, 7.74, 20.7], [-1.78, 1.03, 20.96], [-3.83, 5.59, 21.0], [-1.67, 5.48, 21.26], [1.24, 9.19, 22.22], [-1.17, 2.01, 22.7], [-4.81, 4.98, 22.75], [-2.88, 3.53, 23.85], [0.32, 6.83, 23.88], [2.42, 8.2, 25.24], [-1.41, 5.3, 24.88], [-3.76, 5.99, 25.17], [-0.9, 1.99, 26.34], [1.33, 8.99, 26.8], [-1.24, 4.24, 26.68], [-5.03, 4.52, 26.79], [-1.8, 1.23, 28.57], [1.68, 8.69, 28.98], [-0.74, 6.5, 29.09], [-2.75, 4.4, 28.61], [-0.02, 8.14, 40.54], [-1.78, 7.71, 38.35], [-0.47, 6.4, 37.19], [-0.03, 8.17, 35.9], [-1.79, 7.73, 34.58], [-0.45, 6.4, 33.27], [-0.08, 8.21, 31.94], [-1.84, 7.76, 30.88], [0.86, 5.05, 40.54], [-0.9, 4.63, 38.35], [0.41, 3.31, 37.19], [0.84, 5.08, 35.9], [-0.92, 4.65, 34.58], [0.36, 3.35, 33.24], [0.83, 5.09, 31.89], [-1.01, 4.75, 30.83], [-4.41, 3.73, 40.54], [-6.17, 3.31, 38.35], [1.73, 8.6, 37.19], [-4.43, 3.76, 35.9], [-6.19, 3.31, 34.57], [1.72, 8.58, 33.23], [-4.49, 3.77, 31.96], [-6.23, 3.36, 30.75], [3.05, 7.26, 40.54], [1.29, 6.83, 38.35], [2.61, 5.52, 37.19], [3.04, 7.28, 35.9], [1.28, 6.84, 34.58], [2.57, 5.56, 33.2], [3.02, 7.3, 31.87], [1.18, 6.92, 30.73], [3.93, 4.17, 40.54], [2.17, 3.75, 38.35], [-9.69, 9.04, 37.19], [3.92, 4.2, 35.9], [2.15, 3.77, 34.56], [-9.7, 9.06, 33.24], [3.87, 4.21, 31.9], [2.1, 3.7, 30.8], [-2.22, 5.94, 40.54], [-3.98, 5.51, 38.35], [-2.66, 4.19, 37.19], [-2.23, 5.96, 35.9], [-3.99, 5.52, 34.58], [-2.68, 4.17, 33.25], [-2.27, 5.99, 31.99], [-4.08, 5.59, 30.9], [-1.34, 2.85, 40.54], [-3.1, 2.42, 38.35], [-1.78, 1.11, 37.19], [-1.35, 2.88, 35.9], [-3.12, 2.43, 34.58], [-1.84, 1.13, 33.22], [-1.38, 2.88, 31.91], [-3.19, 2.5, 30.79], [6.13, 6.38, 40.54], [4.37, 5.95, 38.35], [-7.49, 11.25, 37.19], [6.11, 6.4, 35.9], [4.34, 5.97, 34.57], [-7.54, 11.28, 33.28], [6.1, 6.43, 31.93], [4.37, 5.97, 30.76], [-6.17, 9.9, 40.54], [-7.93, 9.48, 38.35], [-6.62, 8.16, 37.19], [-6.18, 9.93, 35.9], [-7.96, 9.5, 34.59], [-6.69, 8.2, 33.25], [-6.21, 9.95, 31.93], [-7.97, 9.55, 30.81], [1.74, 1.97, 40.54], [-0.02, 1.54, 38.35], [-11.89, 6.84, 37.19], [1.72, 1.99, 35.9], [-0.05, 1.56, 34.57], [-11.9, 6.85, 33.25], [1.72, 1.99, 32.0], [-0.02, 1.61, 30.82], [-10.56, 5.49, 40.54], [-5.73, 11.68, 38.35], [-4.42, 10.37, 37.19], [-10.57, 5.52, 35.9], [-5.77, 11.7, 34.59], [-4.46, 10.41, 33.26], [-10.58, 5.56, 31.93], [-5.79, 11.7, 30.83], [-3.1, 9.02, 40.54], [-4.85, 8.6, 38.35], [-3.54, 7.28, 37.19], [-3.11, 9.05, 35.9], [-4.89, 8.62, 34.58], [-3.57, 7.32, 33.29], [-3.17, 9.11, 32.0], [-4.87, 8.56, 30.83], [-8.37, 7.7, 40.54], [-10.12, 7.27, 38.35], [-8.81, 5.96, 37.19], [-8.38, 7.72, 35.9], [-10.15, 7.3, 34.57], [-8.85, 6.0, 33.23], [-8.42, 7.73, 31.91], [-10.18, 7.32, 30.7], [-7.49, 4.61, 40.54], [-2.66, 10.8, 38.35], [-1.35, 9.48, 37.19], [-7.5, 4.64, 35.9], [-2.68, 10.83, 34.58], [-1.38, 9.53, 33.26], [-7.54, 4.69, 31.96], [-2.69, 10.82, 30.79], [-5.29, 6.82, 40.54], [-7.05, 6.39, 38.35], [-5.74, 5.08, 37.19], [-5.3, 6.84, 35.9], [-7.07, 6.41, 34.58], [-5.78, 5.08, 33.28], [-5.38, 6.88, 32.04], [-7.05, 6.41, 30.7]], "relaxed_positions_A": [[-12.12, 6.54, 7.46], [-0.57, 8.28, 7.54], [-4.02, 11.28, 7.68], [-6.26, 10.43, 8.47], [-3.5, 7.78, 9.24], [-1.34, 7.65, 9.38], [-9.97, 5.61, 9.45], [-7.83, 5.49, 9.69], [-4.86, 9.19, 10.83], [-0.69, 8.62, 11.13], [-4.34, 11.6, 11.22], [-2.39, 10.14, 12.32], [-5.78, 6.83, 12.35], [-3.85, 8.29, 13.44], [-7.5, 5.32, 13.5], [-9.9, 5.88, 13.98], [-0.4, 8.79, 14.94], [-4.83, 8.89, 15.2], [-6.88, 4.33, 15.23], [-4.72, 11.05, 15.49], [-1.81, 7.34, 16.45], [-4.22, 7.91, 16.93], [-7.86, 4.94, 16.99], [-12.52, 6.39, 18.08], [-2.73, 9.69, 18.11], [-0.8, 8.24, 19.21], [-4.45, 11.21, 19.26], [-6.86, 4.04, 19.74], [-3.94, 7.74, 20.7], [-1.78, 7.64, 20.96], [-10.42, 5.59, 21.0], [-8.26, 5.48, 21.26], [-5.34, 9.19, 22.22], [-1.17, 8.62, 22.7], [-4.81, 11.59, 22.75], [-2.88, 10.14, 23.85], [-6.27, 6.83, 23.88], [-4.3, 8.3, 24.71], [-8.03, 5.31, 25.23], [-9.62, 6.71, 26.44], [-0.8, 8.8, 26.59], [-4.75, 9.16, 26.6], [-7.18, 4.3, 26.84], [-5.09, 11.4, 26.24], [-3.23, 8.97, 28.53], [-5.2, 6.87, 29.08], [-7.58, 4.61, 28.99], [-10.71, 5.27, 28.57], [1.05, 6.54, 7.46], [-7.16, 8.28, 7.54], [2.57, 4.67, 7.68], [0.33, 3.82, 8.47], [-10.09, 7.78, 9.24], [-7.93, 7.65, 9.38], [3.2, 5.61, 9.45], [5.35, 5.49, 9.69], [1.73, 2.57, 10.83], [-7.28, 8.62, 11.13], [2.25, 4.99, 11.22], [-8.98, 10.14, 12.32], [-12.37, 6.83, 12.35], [-10.44, 8.29, 13.44], [-7.5, 11.93, 13.5], [3.27, 5.88, 13.98], [-6.99, 8.79, 14.94], [1.76, 2.28, 15.2], [-6.88, 10.94, 15.23], [1.87, 4.44, 15.49], [-8.39, 7.34, 16.45], [-10.8, 7.91, 16.93], [-7.86, 11.55, 16.99], [0.66, 6.39, 18.08], [-9.32, 9.69, 18.11], [-7.39, 8.24, 19.21], [2.14, 4.6, 19.26], [-6.86, 10.65, 19.74], [-10.53, 7.74, 20.7], [-8.37, 7.64, 20.96], [2.76, 5.59, 21.0], [4.92, 5.48, 21.26], [1.24, 2.57, 22.22], [-7.75, 8.62, 22.7], [1.77, 4.98, 22.75], [-9.47, 10.14, 23.85], [-12.86, 6.83, 23.88], [-10.85, 8.4, 25.2], [5.0, 5.31, 25.26], [2.58, 5.73, 25.55], [-7.01, 8.8, 26.55], [1.13, 2.43, 26.79], [-7.12, 10.92, 26.74], [0.96, 4.54, 26.94], [-8.29, 7.87, 28.57], [1.62, 2.01, 28.94], [-7.47, 11.22, 28.94], [2.64, 5.55, 28.59], [-5.54, 6.54, 7.46], [-0.57, 1.67, 7.54], [-4.02, 4.67, 7.68], [-6.26, 3.82, 8.47], [3.08, 7.78, 9.24], [-1.34, 1.03, 9.38], [-3.39, 5.61, 9.45], [-1.24, 5.49, 9.69], [-4.86, 2.57, 10.83], [-0.69, 2.0, 11.13], [-4.34, 4.99, 11.22], [-2.39, 3.53, 12.32], [0.81, 6.83, 12.35], [2.74, 8.29, 13.44], [-0.91, 5.32, 13.5], [-3.32, 5.88, 13.98], [-0.4, 2.18, 14.94], [1.76, 8.89, 15.2], [-0.29, 4.33, 15.23], [-4.72, 4.44, 15.49], [4.78, 7.34, 16.45], [2.37, 7.91, 16.93], [-1.28, 4.94, 16.99], [-5.93, 6.39, 18.08], [-2.73, 3.08, 18.11], [-0.8, 1.63, 19.21], [-4.45, 4.6, 19.26], [-0.27, 4.04, 19.74], [2.65, 7.74, 20.7], [-1.78, 1.03, 20.96], [-3.83, 5.59, 21.0], [-1.67, 5.48, 21.26], [1.24, 9.19, 22.22], [-1.17, 2.01, 22.7], [-4.81, 4.98, 22.75], [-2.88, 3.53, 23.85], [0.32, 6.83, 23.88], [2.39, 8.21, 25.2], [-1.4, 5.29, 24.82], [-3.74, 5.99, 25.26], [-0.87, 1.92, 26.31], [1.33, 8.98, 26.8], [-1.26, 4.19, 26.62], [-5.04, 4.51, 26.83], [-1.82, 1.23, 28.58], [1.72, 8.64, 28.97], [-0.7, 6.44, 29.07], [-2.7, 4.27, 28.58], [-0.04, 8.14, 40.55], [-1.8, 7.71, 38.36], [-0.49, 6.4, 37.2], [-0.05, 8.16, 35.9], [-1.81, 7.73, 34.6], [-0.5, 6.41, 33.27], [-0.09, 8.2, 31.96], [-1.82, 7.73, 30.86], [0.84, 5.05, 40.55], [-0.92, 4.63, 38.36], [0.39, 3.31, 37.2], [0.82, 5.08, 35.9], [-0.94, 4.65, 34.59], [0.37, 3.31, 33.25], [0.82, 5.07, 31.93], [-0.99, 4.74, 30.85], [-4.43, 3.73, 40.55], [-6.19, 3.31, 38.36], [1.71, 8.6, 37.2], [-4.45, 3.76, 35.9], [-6.21, 3.32, 34.59], [1.68, 8.61, 33.26], [-4.5, 3.79, 31.97], [-6.22, 3.32, 30.76], [3.03, 7.26, 40.55], [1.27, 6.83, 38.36], [2.59, 5.52, 37.2], [3.02, 7.28, 35.9], [1.26, 6.85, 34.58], [2.58, 5.53, 33.19], [3.04, 7.27, 31.91], [1.18, 6.91, 30.76], [3.91, 4.17, 40.55], [2.15, 3.75, 38.36], [-9.71, 9.04, 37.2], [3.9, 4.2, 35.9], [2.13, 3.76, 34.59], [-9.74, 9.07, 33.25], [3.87, 4.2, 31.94], [2.09, 3.71, 30.81], [-2.24, 5.93, 40.55], [-4.0, 5.51, 38.36], [-2.68, 4.19, 37.2], [-2.25, 5.96, 35.9], [-4.02, 5.52, 34.6], [-2.7, 4.2, 33.25], [-2.28, 5.99, 31.99], [-4.07, 5.58, 30.88], [-1.36, 2.85, 40.55], [-3.12, 2.42, 38.36], [-1.81, 1.11, 37.2], [-1.37, 2.87, 35.9], [-3.14, 2.43, 34.58], [-1.82, 1.1, 33.22], [-1.39, 2.87, 31.94], [-3.21, 2.47, 30.83], [6.11, 6.37, 40.55], [4.35, 5.95, 38.36], [-7.51, 11.25, 37.2], [6.09, 6.4, 35.9], [4.33, 5.96, 34.59], [-7.55, 11.27, 33.29], [6.09, 6.42, 31.94], [4.39, 5.91, 30.77], [-6.19, 9.9, 40.55], [-7.95, 9.48, 38.36], [-6.64, 8.16, 37.2], [-6.2, 9.93, 35.9], [-7.97, 9.5, 34.6], [-6.66, 8.19, 33.25], [-6.23, 9.94, 31.96], [-7.97, 9.55, 30.83], [1.71, 1.97, 40.55], [-0.04, 1.54, 38.36], [-11.91, 6.84, 37.2], [1.7, 1.99, 35.9], [-0.06, 1.56, 34.59], [-11.93, 6.86, 33.24], [1.71, 1.98, 32.0], [-0.04, 1.61, 30.82], [-10.58, 5.49, 40.55], [-5.75, 11.68, 38.36], [-4.44, 10.36, 37.2], [-10.59, 5.52, 35.9], [-5.77, 11.7, 34.6], [-4.48, 10.39, 33.25], [-10.61, 5.54, 31.95], [-5.82, 11.68, 30.84], [-3.12, 9.02, 40.55], [-4.87, 8.59, 38.36], [-3.56, 7.28, 37.2], [-3.13, 9.05, 35.9], [-4.9, 8.62, 34.59], [-3.56, 7.29, 33.28], [-3.16, 9.07, 32.01], [-4.89, 8.58, 30.84], [-8.39, 7.7, 40.55], [-10.14, 7.27, 38.36], [-8.83, 5.96, 37.2], [-8.4, 7.72, 35.9], [-10.16, 7.29, 34.58], [-8.86, 5.99, 33.23], [-8.43, 7.74, 31.94], [-10.19, 7.3, 30.73], [-7.51, 4.61, 40.55], [-2.68, 10.8, 38.36], [-1.37, 9.48, 37.2], [-7.52, 4.64, 35.9], [-2.7, 10.82, 34.58], [-1.38, 9.49, 33.24], [-7.55, 4.66, 31.98], [-2.7, 10.79, 30.8], [-5.31, 6.82, 40.55], [-7.07, 6.39, 38.36], [-5.76, 5.07, 37.2], [-5.32, 6.84, 35.9], [-7.1, 6.41, 34.58], [-5.78, 5.07, 33.25], [-5.36, 6.87, 32.05], [-7.08, 6.41, 30.73]], "largest_force_eV_per_A": 0.072}, "notes_on_the_results": {"warnings": ["Ag₂SiS₃'s bare levels, and so the dipole, are those of its partly filled plane, and may be far from a real surface's. So may the line-up, where the crystals hardly bond.", "The joined cell has rearranged, moving an atom of Ag in Ag₂SiS₃ by 2.8 Å, and another search could end elsewhere.", "The crystals have begun to react or mix, and the values include that. These atoms have lost at least half of their shortest bonds to their own crystal, and are bonded to the other: 2 S of Ag₂SiS₃ (from Si to Nb) and 1 Ag of Ag₂SiS₃ (from S to Nb)."]}, "run_times": ["structure search with the learned potential PET-MAD and D3 (264 atoms): 959 s on 16 vCPUs (AMD EPYC).", "r²SCAN+rVV10 potentials and edges of a bulk crystal in our DFT code (24 atoms): 13 s on 16 vCPUs (AMD EPYC).", "HSE06 band edges of a bulk crystal in our DFT code (24 atoms): 30 s on 60 vCPUs (AMD EPYC).", "r²SCAN+rVV10 relaxation of a slab in our DFT code, 7 runs (120 to 264 atoms): 139 to 3,093 s each on 16 vCPUs (AMD EPYC, Intel Xeon).", "r²SCAN+rVV10 single point of a slab in our DFT code, 3 runs (264 atoms): 270 to 580 s each on 60 vCPUs (AMD EPYC, Intel Xeon).", "r²SCAN+rVV10 single point of a slab in our DFT code, 4 runs (120 to 144 atoms): 126 to 166 s each on 16 vCPUs (AMD EPYC, Intel Xeon)."]}